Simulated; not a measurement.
{"formula": "PtPS", "space_group": "Pbcn", "property": "orbital make-up of the electronic states", "method": {"name": "r²SCAN+rVV10, with Löwdin's projections of the states", "program": "our DFT code", "known_error": "In our tests on 61 crystals, our DFT code and VASP agreed within 0.05 eV on a centre and 1 point on a share nine times in ten, but another choice of orbitals often changes a share by 10 to 60% of itself, and typically moves a centre by 0.1 eV, or by 0.3 for an early metal's d and 0.7 for a metal's p."}, "notes": ["Our DFT code projects the states on free atoms' orbitals, made orthogonal by Löwdin's method, and our own script averages over energy, so counts and shares are approximate.", "A shell's centre is the mean energy of the middle 80% of its filled states, over all its element's atoms, and its marks are the means around their 10% and 90% points. Its count includes its share of the bonds, so a formally empty shell has one too.", "Energies are from the valence-band top, and states are counted down to −12 eV, or −17 for P 3p and S 3p. A shell may have gaps between its marks, so its centre is a mean and needn't be a level. Weight in a distant band can pull a mark far out, and the centre too.", "The shares of the highest filled and the lowest empty state are means over any states that are degenerate with them. Those within 0.3 eV can differ, since a flatter band nearby can outweigh that state.", "The rest of the states lies in shells that aren't named, such as most elements' outer s, or in no orbital, as between the atoms. Most metals' empty p shells aren't projected on, so their neighbours' counts and shares take in part of that weight.", "These states are calculated without spin–orbit coupling, which would split Pt 5d.", "The remaining notes are on the crystal's structure and ground state.", "The gap in r²SCAN+rVV10 is typically 20 to 30% too narrow, by our tests."], "caution": "The crystal's structure or ground state is in some doubt; see the notes after the results.", "structure": {"cell": {"a": 13.922, "b": 5.644, "c": 5.668}, "sites": [["Pt", "8d", 0.1095, 0.2461, 0.1584], ["P", "8d", 0.0793, 0.1311, 0.7825], ["S", "8d", 0.1498, 0.3653, 0.5453]], "relaxed_in": "r²SCAN+rVV10", "starting_structure": "a guess, made by putting other elements into another crystal's structure, and relaxing or resizing it with learned potentials"}, "values": {"filled_shells": {"Pt 5d": {"electrons_per_atom": 8.8, "centre_eV": -3.05, "lower_mark_eV": -6.1, "upper_mark_eV": -1.1}, "P 3p": {"electrons_per_atom": 3.3, "centre_eV": -4.91, "lower_mark_eV": null, "upper_mark_eV": -1.5}, "S 3p": {"electrons_per_atom": 4.4, "centre_eV": -3.98, "lower_mark_eV": -7.6, "upper_mark_eV": -1.0}}, "shares_within_0.3_eV_of_the_valence_band_top_percent": {"Pt 5d": 54, "S 3p": 24, "P 3p": 10, "the rest": 12}, "shares_within_0.3_eV_of_the_conduction_band_bottom_percent": {"Pt 5d": 27, "P 3p": 26, "S 3p": 17, "the rest": 30}, "shares_of_the_highest_filled_state_percent": {"Pt 5d": 48, "S 3p": 27, "P 3p": 16, "the rest": 9}, "shares_of_the_lowest_empty_state_percent": {"Pt 5d": 31, "P 3p": 25, "S 3p": 15, "the rest": 30}}, "ground_state": {"method": "r²SCAN+rVV10", "program": "our DFT code", "energy_above_hull_meV_per_atom": 12, "magnetic_order": "none"}, "notes_on_the_results": {"notes": ["Part of P 3p lies far down, among the s bands, which pull its lower mark down to −10.1 eV, so that isn't given as a value.", "The remaining notes are on the crystal's structure and ground state.", "Learned potentials relaxed some other structures of this formula and put them higher, and DFT didn't calculate them, so one may still be lower."]}, "run_times": {"this_property": ["Our DFT code, r²SCAN+rVV10 single point with density of states (24 atoms, 75 k-points, 400-point k-mesh for the density of states): 42 s on 16 vCPUs (AMD EPYC)."]}}